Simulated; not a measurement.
{"formula": "Mg3NbRh4", "space_group": "I4/mmm", "property": "Bader charges", "method": {"name": "r²SCAN, with Bader's analysis of the density", "program": "our DFT code", "known_error": "In our tests on over 100 crystals, our DFT code's and VASP's mean charges of an element differed by 0.01 e in the median, and by about 0.3 e at most, in perchlorates, where our DFT code's match a calculation with all the electrons."}, "notes": ["A Bader charge is not an oxidation state: in a salt it's usually smaller, and in an alloy it also counts how the atoms share the space.", "Our own script averages the atoms' charges, and gives any maximum of the density on a bond between two like atoms of a non-metal or metalloid to those atoms.", "Electrons between the atoms, as in an electride, count as an atom's unless the density has a maximum there."], "caution": "The crystal's structure or ground state is in some doubt; see the notes after the results.", "structure": {"cell": {"a": 4.383, "c": 12.46}, "sites": [["Mg", "2a", 0, 0, 0], ["Mg", "4e", 0, 0, 0.2467], ["Nb", "2b", 0, 0, 0.5], ["Rh", "8g", 0, 0.5, 0.1222]], "relaxed_in": "r²SCAN", "starting_structure": "a guess, made by putting other elements into another crystal's structure, and relaxing or resizing it with learned potentials"}, "values": {"mean_charges_e": {"Mg": 1.59, "Nb": 1.34, "Rh": -1.53}, "mean_basin_volumes_Å3": {"Mg": 5.1, "Nb": 13.1, "Rh": 22.8}}, "ground_state": {"method": "r²SCAN", "program": "our DFT code", "energy_above_hull_meV_per_atom": 0, "magnetic_order": "none"}, "notes_on_the_results": {"notes": ["The remaining notes are on the crystal's structure and ground state.", "Learned potentials relaxed some other structures of this formula and put them higher, and DFT didn't calculate them, so one may still be lower."]}, "run_times": {"this_property": ["Our DFT code, r²SCAN single point with Bader charges (8 atoms, 800 k-points): 20 s on 4 vCPUs (AMD EPYC)."]}}